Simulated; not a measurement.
{"property": "how strain changes a point defect's energies", "host": "bixbyite In2O3", "formula": "In2O3", "defect": "an interstitial F", "symbol": "F_i", "method": "Plane-wave PAW DFT, in a supercell of 160 sites with one k-point away from Γ, Gaussian smearing of 0.01 eV and no symmetry, at 0 K and without vibrations, dispersion or spin–orbit coupling. Each charge starts from its own lowest site, structure and spin, which a search of many sites, rebonded shapes and random moves had found in r²SCAN and HSE06, without strain and with an older build. HSE06 relaxed the atoms to 0.005 eV/Å without strain, and to 0.01 at each strain of the series. DD-r²SCAN, r²SCAN and HSEsol each moved the atoms again, without strain. Each method has its own lattice and elastic constants, and its cutoff's middle is 510 eV in HSE06, 570 eV in DD-r²SCAN, 570 eV in r²SCAN and 570 eV in HSEsol. DD-r²SCAN is a dielectric-dependent global hybrid on r²SCAN, whose 23.2% of exact exchange is the inverse of r²SCAN's optical permittivity. Each relaxed cell was searched for lower electronic states, with an open shell's net spin held. A strained one starts from the unstrained structure and magnetic order, so another form may come lower under strain. Dipoles come from the stress less the perfect supercell's, averaged over the defect's own symmetry. Charged formation energies have Kumagai and Oba's correction, with r²SCAN's static permittivity and its slope in the strain. Their dipoles take the band edge's own slope, in place of the program's estimated offset.", "known_error": "Against measurements, and as a share of their mean size, HSE06 missed the volumes of 12 dopants in Si, Ge, GaAs and diamond by 20% on average, the pressure shifts of 16 levels in Si, Ge, GaAs and InP by 19%, and the traceless dipoles of 6 defects in Si and diamond by 26%, with every clear sign right. Most of those levels' shifts are largely the band's own. No other host was checked, and so no oxide or nitride.", "definitions": "Strain and stress are positive in tension. The conventional cell's a lies along x and its b in the plane of x and y, and tensors are listed as xx, yy, zz, yz, xz and xy. The elastic dipole is minus the formation energy's slope in the strain, with the atoms' chemical potentials fixed. The relaxation volume is that energy's slope in the pressure, where 1 Å³ is 6.24 meV/GPa. It's the crystal's change of volume at a fixed number of sites. An atom's listed neighbours are only its nearest, and may leave out bonds that are over about a tenth longer. A charged defect's values depend on where its electrons go, and have the Fermi level tied to the valence band's top unless they name the conduction band. Where a strain splits either edge, dipoles and slopes take its mean, while the series takes the highest valence state and the lowest conduction one. Under biaxial strain the crystal is a film on the named plane with a free face, and under uniaxial stress a bar along the named direction with free sides, both by linear elasticity. Slopes are for the printed orientation under each equivalent plane or direction. The series takes at each sign the one that lowers the energy most, as if the defect could turn. Each charge is oriented and turned by itself, so the difference of two charges' printed slopes needn't be a level's. The values hold only for the printed form and its copies under the host's symmetry. Any form on an unlike site or along an unlike bond wasn't strained, though it can lie close in energy and have slopes of the other sign.", "notes": ["At the charge +1: The search met a lower arrangement of the same atoms, as another defect or with the host rebuilt, so this one is only metastable.", "All the methods share a supercell and k-point that needn't have the host's symmetry. Where an unpaired electron has nearly equal orbitals to choose from, that can pick one or turn the dipole.", "r²SCAN has no value for the charge +1, since its spin was shared out differently."], "host_crystal": {"space_group": "Ia-3", "a_b_c_Å": {"HSE06": [10.139, 10.139, 10.139], "DD-r²SCAN": [10.079, 10.079, 10.079], "r²SCAN": [10.157, 10.157, 10.157], "HSEsol": [10.058, 10.058, 10.058]}, "volume_per_atom_Å3": {"HSE06": 13.03, "DD-r²SCAN": 12.8, "r²SCAN": 13.1, "HSEsol": 12.72}, "bulk_modulus_GPa": {"HSE06": 171, "DD-r²SCAN": 186, "r²SCAN": 169, "HSEsol": 183}, "elastic_constants_in_HSE06_GPa": {"C11": 260, "C12": 127, "C44": 67}, "band_gap_eV": {"HSE06": 2.64, "DD-r²SCAN": 3.67, "r²SCAN": 1.67, "HSEsol": 2.68}, "gap_under_pressure_meV_per_GPa": {"HSE06": 37.1, "DD-r²SCAN": 35.6, "r²SCAN": 33.7, "HSEsol": 34.7}, "dipole_to_add_per_unit_charge_for_the_conduction_band_in_HSE06_eV": [6.3, 6.3, 6.3, 0.0, 0.0, 0.0]}, "states": [{"charge": 1, "net_spin_μB": 2, "structure_in_HSE06": {"point_group_within_0.04_Å": "1", "in_words": "One F lies between the sites, with 2 In at 2.12 to 2.21 Å, 1 O at 2.31 Å, 2 O at 2.51 to 2.54 Å and 1 In at 2.52 Å. One O has 3 In at 2.12 to 2.26 Å and 1 F at 2.31 Å, and lies 0.68 Å from a site of O, which in the perfect crystal has 4 neighbours at a mean 2.18 Å. The host's other largest moves are O by 0.33 Å. The largest moments, in μB, are 0.82 on O, 0.55 on O and 0.16 on O.", "nearest_atoms_Å": ["O -0.01 -0.98 0.61", "F 0.01 0.98 -0.61", "In -1.71 -2.15 1.07", "In -1.71 0.28 -1.65", "In 1.40 0.61 1.06", "In 0.98 -2.05 -1.11", "O -0.68 1.72 -2.91", "In 0.94 2.99 -1.81", "O 2.22 2.18 -0.29", "O -0.15 2.06 -5.42"]}, "Bader_charges_and_volumes_in_HSE06": "F -0.78 e and 11.2 Å³; O -0.77 e and 12.2 Å³; the perfect host's In +1.97 e and 12.1 Å³; the perfect host's O -1.32 e and 13.6 Å³", "elastic_dipole_eV": {"HSE06": [14.1, 10.5, 6.4, -1.3, 2.7, 1.3], "DD-r²SCAN": [14.8, 11.2, 7.0, -1.3, 2.8, 1.5], "HSEsol": [13.9, 10.1, 5.5, -0.7, 3.1, 1.1]}, "relaxation_volume_Å3": {"HSE06": 9.7, "DD-r²SCAN": 9.4, "HSEsol": 8.6}, "relaxation_volume_with_the_Fermi_level_at_the_conduction_band_Å3": {"HSE06": 15.6, "DD-r²SCAN": 15.1, "HSEsol": 14.2}, "slopes_of_the_formation_energy": {"meV_per_%_of_biaxial_strain": {"(0 0 1)": {"HSE06": -184, "DD-r²SCAN": -189, "HSEsol": -184}, "(0 1 0)": {"HSE06": -103, "DD-r²SCAN": -104, "HSEsol": -91}, "(1 0 0)": {"HSE06": -31, "DD-r²SCAN": -32, "HSEsol": -15}}, "meV_per_%_of_strain_under_uniaxial_stress": {"[1 1 0]": {"HSE06": -79, "DD-r²SCAN": -84, "HSEsol": -78}, "[1 -1 0]": {"HSE06": -45, "DD-r²SCAN": -46, "HSEsol": -48}, "[1 0 -1]": {"HSE06": 1, "DD-r²SCAN": 1, "HSEsol": 9}, "[1 0 1]": {"HSE06": -71, "DD-r²SCAN": -72, "HSEsol": -72}, "[0 1 -1]": {"HSE06": -28, "DD-r²SCAN": -29, "HSEsol": -15}, "[0 1 1]": {"HSE06": 7, "DD-r²SCAN": 6, "HSEsol": 5}}}}, {"charge": 0, "net_spin_μB": 1, "structure_in_HSE06": {"point_group_within_0.04_Å": "1", "in_words": "One F lies between the sites, with 2 In at 2.12 to 2.17 Å, 1 O at 2.25 Å and 1 O at 2.50 Å. One O has 3 In at 2.11 to 2.26 Å and 1 F at 2.25 Å, and lies 0.76 Å from a site of O, which in the perfect crystal has 4 neighbours at a mean 2.18 Å. The largest moments, in μB, are 0.81 on O.", "nearest_atoms_Å": ["O 0.01 -0.96 0.59", "F -0.01 0.96 -0.59", "In -1.72 -2.09 1.00", "In -1.71 0.34 -1.70", "In 1.40 0.66 1.02", "In 0.96 -1.98 -1.19", "O -0.70 1.80 -2.84"]}, "Bader_charges_and_volumes_in_HSE06": "F -0.78 e and 11.2 Å³; O -0.78 e and 12.1 Å³", "elastic_dipole_eV": {"HSE06": [10.4, 7.4, 8.8, -1.5, 2.8, 1.7], "DD-r²SCAN": [10.7, 7.7, 9.3, -1.6, 2.9, 1.8], "r²SCAN": [10.0, 6.6, 8.1, -1.2, 2.9, 1.6], "HSEsol": [10.5, 7.3, 8.7, -1.3, 3.0, 1.7]}, "relaxation_volume_Å3": {"HSE06": 8.3, "DD-r²SCAN": 7.9, "r²SCAN": 7.8, "HSEsol": 7.7}, "slopes_of_the_formation_energy": {"meV_per_%_of_biaxial_strain": {"(0 0 1)": {"HSE06": -92, "DD-r²SCAN": -90, "r²SCAN": -85, "HSEsol": -89}, "(0 1 0)": {"HSE06": -119, "DD-r²SCAN": -123, "r²SCAN": -115, "HSEsol": -118}, "(1 0 0)": {"HSE06": -61, "DD-r²SCAN": -61, "r²SCAN": -48, "HSEsol": -53}}, "meV_per_%_of_strain_under_uniaxial_stress": {"[1 1 0]": {"HSE06": -53, "DD-r²SCAN": -55, "r²SCAN": -50, "HSEsol": -53}, "[1 -1 0]": {"HSE06": -9, "DD-r²SCAN": -7, "r²SCAN": -8, "HSEsol": -8}, "[1 0 -1]": {"HSE06": -3, "DD-r²SCAN": -4, "r²SCAN": 0, "HSEsol": -1}, "[1 0 1]": {"HSE06": -77, "DD-r²SCAN": -81, "r²SCAN": -78, "HSEsol": -80}, "[0 1 -1]": {"HSE06": -40, "DD-r²SCAN": -42, "r²SCAN": -33, "HSEsol": -36}, "[0 1 1]": {"HSE06": -1, "DD-r²SCAN": 0, "r²SCAN": 0, "HSEsol": 0}}}}, {"charge": -1, "net_spin_μB": 0, "structure_in_HSE06": {"point_group_within_0.1_Å": "3", "in_words": "One F lies between the sites, with 3 In at 2.23 Å, 1 In at 2.43 Å and 6 O at 2.45 to 2.55 Å.", "nearest_atoms_Å": ["F 0.00 0.00 0.00", "In -1.42 -1.38 -1.03", "In 1.03 1.42 -1.38", "In 1.38 -1.03 1.42", "In -1.40 1.40 1.40", "O -0.60 0.10 -2.37", "O 2.37 0.60 0.10", "O -0.10 -2.37 0.60", "O -2.54 0.12 0.03", "O -0.03 2.54 0.12", "O -0.12 0.03 2.54"]}, "Bader_charges_and_volumes_in_HSE06": "F -0.82 e and 10.2 Å³", "elastic_dipole_eV": {"HSE06": [7.3, 7.3, 7.3, -1.4, 1.4, 1.4], "DD-r²SCAN": [7.4, 7.4, 7.4, -1.4, 1.4, 1.4], "r²SCAN": [6.8, 6.8, 6.8, -1.3, 1.3, 1.3], "HSEsol": [7.2, 7.2, 7.2, -1.3, 1.3, 1.3]}, "relaxation_volume_Å3": {"HSE06": 6.8, "DD-r²SCAN": 6.4, "r²SCAN": 6.4, "HSEsol": 6.3}, "relaxation_volume_with_the_Fermi_level_at_the_conduction_band_Å3": {"HSE06": 0.9, "DD-r²SCAN": 0.7, "r²SCAN": 1.0, "HSEsol": 0.7}, "slopes_of_the_formation_energy": {"meV_per_%_of_biaxial_strain": {"(0 0 1), (0 1 0), (1 0 0)": {"HSE06": -75, "DD-r²SCAN": -74, "r²SCAN": -68, "HSEsol": -71}}, "meV_per_%_of_strain_under_uniaxial_stress": {"[1 1 0], [1 0 1], [0 1 -1]": {"HSE06": -43, "DD-r²SCAN": -44, "r²SCAN": -40, "HSEsol": -41}, "[1 -1 0], [1 0 -1], [0 1 1]": {"HSE06": -7, "DD-r²SCAN": -7, "r²SCAN": -6, "HSEsol": -7}}}}], "levels": [{"transition": "(+1/0)", "above_the_valence_band_eV": {"HSE06": 0.26, "DD-r²SCAN": 0.7, "HSEsol": 0.2}, "growth_of_its_distance_from_the_valence_band_meV_per_GPa": {"HSE06": -9, "DD-r²SCAN": -9, "HSEsol": -6}, "growth_of_its_distance_from_the_conduction_band_meV_per_GPa": {"HSE06": 46, "DD-r²SCAN": 45, "HSEsol": 40}}, {"transition": "(0/-1)", "above_the_valence_band_eV": {"HSE06": 0.99, "DD-r²SCAN": 1.51, "r²SCAN": 0.3, "HSEsol": 0.88}, "growth_of_its_distance_from_the_valence_band_meV_per_GPa": {"HSE06": -9, "DD-r²SCAN": -10, "r²SCAN": -8, "HSEsol": -9}, "growth_of_its_distance_from_the_conduction_band_meV_per_GPa": {"HSE06": 46, "DD-r²SCAN": 45, "r²SCAN": 42, "HSEsol": 44}}], "agreement_of_the_methods": "Each of the defect's volumes and slopes has 3 to 4 methods. Of the 26 that aren't close to zero, they agree on every sign, and their range is a median 9% of the largest size. They agree on the order of the charges' volumes.", "series_in_HSE06": {"hydrostatic_pressure": {"volume_change_%": [-1.5, 0.0, 1.5], "pressure_GPa": [2.66, 0.0, -2.47], "band_gap_eV": [2.734, 2.637, 2.543], "charge_+1": {"change_in_formation_energy_meV": [159, 0, -154], "the_same_at_the_conduction_band_meV": [255, 0, -249], "mean_distance_from_F_to_its_2_nearest_In_Å": [2.169, 2.168, 2.173]}, "charge_0": {"change_in_formation_energy_meV": [135, 0, -131], "mean_distance_from_F_to_its_2_nearest_In_Å": [2.137, 2.143, 2.149]}, "charge_-1": {"change_in_formation_energy_meV": [111, 0, -108], "mean_distance_from_F_to_its_4_nearest_In_Å": [2.265, 2.277, 2.291]}, "(+1/0)_above_the_valence_band_eV": [0.24, 0.263, 0.286], "(0/-1)_above_the_valence_band_eV": [0.961, 0.985, 1.009]}, "biaxial_strain_on_(0 0 1)_unless_another_is_named": {"strain_%": [-2.0, -1.0, 0.0, 1.0, 2.0], "stress_GPa": [-5.54, -2.7, 0.0, 2.56, 4.99], "volume_change_per_unit_strain": 1.02, "band_gap_eV": [2.72, 2.685, 2.637, 2.558, 2.467], "rise_of_the_valence_top_beyond_its_mean_slope_meV": [38, 15, 0, 13, 33], "charge_+1": {"plane": ["(1 0 0)", "(1 0 0)", null, "(0 0 1)", "(0 0 1)"], "change_in_formation_energy_meV": [95, 48, 0, -168, -326], "the_same_at_the_conduction_band_meV": [178, 95, 0, -248, -496], "mean_distance_from_F_to_its_2_nearest_In_Å": [2.19, 2.18, 2.168, 2.17, 2.18]}, "charge_0": {"plane": ["(1 0 0)", "(1 0 0)", null, "(0 1 0)", "(0 1 0)"], "change_in_formation_energy_meV": [129, 63, 0, -116, -226], "mean_distance_from_F_to_its_2_nearest_In_Å": [2.15, 2.147, 2.143, 2.161, 2.18]}, "charge_-1": {"change_in_formation_energy_meV": [146, 68, 0, -79, -149], "mean_distance_from_F_to_its_4_nearest_In_Å": [2.262, 2.269, 2.277, 2.286, 2.299]}, "(+1/0)_above_the_valence_band_eV": [0.297, 0.278, 0.263, 0.315, 0.363], "(0/-1)_above_the_valence_band_eV": [1.003, 0.991, 0.985, 1.022, 1.061]}, "uniaxial_stress_along_[1 1 0]_unless_another_is_named": {"strain_%": [-1.0, 0.0, 1.0], "stress_GPa": [-1.81, 0.0, 1.74], "volume_change_per_unit_strain": 0.35, "band_gap_eV": [2.654, 2.637, 2.612], "rise_of_the_valence_top_beyond_its_mean_slope_meV": [5, 0, 3], "charge_+1": {"direction": ["[0 1 1]", null, "[1 1 0]"], "change_in_formation_energy_meV": [-3, 0, -74], "the_same_at_the_conduction_band_meV": [13, 0, -99], "mean_distance_from_F_to_its_2_nearest_In_Å": [2.164, 2.168, 2.168]}, "charge_0": {"direction": ["[0 1 1]", null, "[1 0 1]"], "change_in_formation_energy_meV": [2, 0, -75], "mean_distance_from_F_to_its_2_nearest_In_Å": [2.141, 2.143, 2.161]}, "charge_-1": {"direction": ["[1 -1 0]", null, "[1 1 0]"], "change_in_formation_energy_meV": [2, 0, -46], "mean_distance_from_F_to_its_4_nearest_In_Å": [2.275, 2.277, 2.281]}, "(+1/0)_above_the_valence_band_eV": [0.268, 0.263, 0.261], "(0/-1)_above_the_valence_band_eV": [0.986, 0.985, 1.015]}}, "run_times": ["HSE06 relaxation and search for lower states of the perfect supercell, in the DFT code (160 atoms): 33 s on one H200.", "HSE06 relaxation and search for lower states, in the DFT code, 3 runs (161 atoms): 33 to 58 s each on one H200.", "HSE06 relaxations and searches for lower states under strain of the perfect supercell, in the DFT code (160 atoms): 53 s on one H100.", "HSE06 relaxations and searches for lower states under strain of the perfect supercell, in the DFT code, 7 runs (160 atoms): 56 to 116 s each on one H200.", "HSE06 relaxations and searches for lower states under strain, in the DFT code, 3 runs (161 atoms): 240 to 306 s each on one H200.", "DD-r²SCAN relaxation and search for lower states of the perfect supercell, in the DFT code (160 atoms): 50 s on one H100.", "DD-r²SCAN relaxation and search for lower states, in the DFT code, 3 runs (161 atoms): 43 to 63 s each on one H200.", "r²SCAN relaxation and search for lower states of the perfect supercell, in the DFT code (160 atoms): 91 s on 16 vCPUs (AMD EPYC).", "r²SCAN relaxation and search for lower states, in the DFT code, 3 runs (161 atoms): 150 to 305 s each on 16 vCPUs (AMD EPYC, Intel Xeon).", "HSEsol relaxation and search for lower states of the perfect supercell, in the DFT code (160 atoms): 105 s on one H200.", "HSEsol relaxation and search for lower states, in the DFT code, 3 runs (161 atoms): 43 to 68 s each on one H200."]}